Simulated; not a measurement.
{"formula": "SrNi3Au2", "space_group": "P6/mmm", "property": "plasma frequency and Fermi velocity", "method": {"name": "r²SCAN", "program": "The DFT code and BoltzTraP2 26.3.1", "known_error": "In our tests on 28 metals, its plasma frequencies missed the measured ones by 13% in the median and were mostly too high, most of all in the magnets Fe and FeSn, at 1.7 and 2.6 times the measured."}, "notes": ["BoltzTraP2 interpolated the bands from 396 irreducible k-points. The sums over the Fermi surface are at 300 K, without spin–orbit coupling. The plasma frequency is Drude's, unscreened. All electrons are taken to have one mean free path λ, which isn't calculated. Correlations that make electrons heavier are left out.", "These are the figures of the magnetic order that is given, and can change much with that order.", "The remaining notes are on the crystal's structure and ground state.", "r²SCAN can give a metal moments that are too large, or that the real one lacks, and can choose the wrong order."], "values": {"plasma_frequency_eV": 4.06, "rms_fermi_velocity_1e5_m_per_s": 3.95, "resistivity_times_mean_free_path_1e-16_ohm_m2": 15.3, "lowest_plasma_frequency_eV": 3.48, "highest_plasma_frequency_eV": 5.01, "resistivity_times_mean_free_path_along_best_axis_1e-16_ohm_m2": 11.1, "resistivity_times_mean_free_path_along_worst_axis_1e-16_ohm_m2": 18.9, "spin_polarisation_of_current_percent": 43}, "structure": {"cell": {"a": 5.309, "c": 4.193}, "sites": [["Sr", "1a", 0, 0, 0], ["Ni", "3g", 0.5, 0, 0.5], ["Au", "2c", "1/3", "2/3", 0]], "relaxed_in": "r²SCAN", "starting_structure": "a guess, made by putting other elements into a known structure and scaling its cell"}, "ground_state": {"method": "r²SCAN", "program": "dft", "energy_above_hull_meV_per_atom": 209, "magnetic_order": "ferromagnetic"}, "notes_on_the_results": {"notes": ["The plasma frequency is 3.48 eV in the ab plane and 5.01 along c, with a root mean square of 4.06.", "The resistivity times λ is 18.9 × 10⁻¹⁶ Ω m² in the ab plane and 11.1 along c, with a harmonic mean of 15.3.", "The mean plasma frequency is 3.43 eV for the majority spin and 2.17 eV for the minority spin, which add in squares. In these sums the two spins have 0.13 and 0.56 states per eV and atom, with root-mean-square velocities of 7.62 and 2.35 × 10⁵ m/s. With one relaxation time, the current's spin polarisation is 43%, in favour of the majority spin."]}, "run_times": {"this_property": ["r²SCAN single point with band energies (6 atoms, 1,200 k-points, bands at 72 k-points, spin-polarised): 30 s on 4 vCPUs (AMD EPYC).", "r²SCAN single point with band energies, 4 runs (6 atoms, 1,200 k-points, spin-polarised): from 11 s (bands at 396 k-points) to 24 s (bands at 320 k-points) on 16 vCPUs (AMD EPYC), summing to 68 s.", "BoltzTraP2, band interpolation and Boltzmann transport, 3 runs (6 atoms): from 21 s (11 bands, 72 irreducible k-points) to 21 s (11 bands, 396 irreducible k-points) on 4 vCPUs (AMD EPYC), summing to 63 s.", "Together these used 24 vCPU-minutes."]}}